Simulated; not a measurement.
{"series": "Thermal ALD from Ti(C6H6)2 and SiCl4 and then H2", "what_changes": "the film or its face", "about": "These values are gathered from the members' own records, and the series may have further members that aren't given here. A pair of members is compared in the methods that have both. The methods disagree on it if two put it in opposite orders, each by more than any stated margin, and it's otherwise too close to tell if one is within that margin. Signs are counted likewise. A percentage is null where the mean size is within the margin. Agreement between methods doesn't show that they're right.", "quantities": [{"quantity": "the lowest temperature at which the film grows, limited or not, in K", "methods_and_checks": ["Our own mean-field simulations of thermal ALD on one face of the film, every 25 °C from 50 to 650 °C, with rate constants from plane-wave DFT: rev-vdW-DF2's structures and vibrations, and each functional's single points. Doses are 10 Pa of the precursor for 2 s and 100 Pa of each co-reactant for 10 s. optB88-vdW is close kin to rev-vdW-DF2, and RPBE has no dispersion, which can give a molecule a false barrier to landing. The model has only the film's own surface and buries free carbon only where a quantity says so, so it can miss the decomposition that ends a real window. It assumes that by-products never return, so that an uphill cycle can run, that a dose of Si or B limits itself, and that just one layer of a compound film can react in a cycle, and mixes freely. It also assumes that H and a co-reactant's own species don't crowd the precursor's, though in DFT's layers they do. Many windows rest on that, so a note gives rev-vdW-DF2's value with shared crowding where it differs. Each cycle has its own list of steps, whose choice can change a carbon-bearing precursor's growth hundreds of times, and decide whether there is any. A full layer can jam, since a step's products need their whole size in it, which can give a false lack of growth. Growth can be very sensitive to those sizes: making one residue 7% smaller cut one cycle's a hundredfold, and giving fragments that differ only in H their own sizes, in place of one, moved some onsets by over 200 K, in several functionals alike. Growth counts as the film's where it's near its composition, the precursor doesn't go on depositing with its residues, and no one foreign solid stays favoured, with over one atom a nm² of its foreign elements on the face, through all the doses (in unlimited growth, the precursor's) of the last cycle, or of most of the last ones where they swing. One usually is after some dose, so a real film may be impure. Growth doesn't count as self-limited where a longer dose of the precursor, or of a co-reactant with Al or Zn, was found to raise the deposit steeply, to several layers. All four functionals put every checked deposition from a halide, a carbonyl or RuO4 too far uphill, by about half of its enthalpy's mean size, so a lack of growth, or etching, may be false even where they agree. This model missed our pass mark against published processes (70% of each outcome right, and temperatures within 50 K, better than guessing their median and 75% in order). So did an earlier version, whose cases guided its changes. It ran at its own doses, on flat faces, and is fitted to no case, but wasn't built blind to any. Growth counted, self-limited or not, at any temperature that the paper tried, unless one foreign solid stayed favoured. The figures are rev-vdW-DF2's. Its new cases are too few for a pass. Of 6 processes that grew the metal, it grew it in 3, but all of those are just old cases with one more dose. In 6 that grew an oxide or a nitride, it grew no metal, but nothing else either. For 7 precursors, its temperatures of decomposition were a mean 219 K from the published ones (42% of the absolute temperature; +162 K with its sign), or 120 K (23%; +40 K) if their carbon can become graphite, against 85 K for guessing their median. Many of the published ones are only upper bounds, and one is disputed. On the old cases, which are no test of the changes, it grew the metal in 19 of the 24 that did (RPBE in 4, and rev-vdW-DF2 in 2 if every adsorbate crowds every other), and wrongly in 3 of the 11 that didn't. It was off by 78 K (16%; +58 K) in 18 lowest reported temperatures of growth, against 47 K for guessing, and by 267 K (50%; +255 K) in 8 of decomposition, or 126 K (24%; +37 K) with graphite, against 86 K. Temperatures outside 50 to 650 °C count as those ends, and without graphite 9 of the 15 precursors didn't decompose below 650 °C. Most of the processes that grew the metal burn the ligands of Ru, Rh or Ir, and none confirms the model's growth from a chloride, or of a silicide or an aluminide. The model also missed our pass mark on published processes for Co, Cu, Ni, Pt, W and four nitrides, with no silicide or aluminide among them. They were listed beforehand, but the model was then changed after runs on closely related cycles, and a few weren't calculated. In rev-vdW-DF2 it grew the metal in 13 of 15 that did (7 if every adsorbate crowds every other, and 4 in RPBE), though two of those were only a Cu precursor's own decomposition. The count stayed at 13 until more of nitrogen's steps were added, which made it 14, but that came after these results had been seen, so the gain is no test. It grew the metal in just 2 of 12 more that had been set aside as poorer tests. It grew a conducting nitride in 2 of 10 that did, and only from 450 °C. Of 28 that gave an oxide, another nitride or nothing, it wrongly grew the conductor in 11 (4 with that crowding), and nothing in 14. With O₂ or O₃ as the only co-reactant, all 12 processes of Co, Cu, Ni and W really gave oxides, but it gave the metal in 7. It was off by a mean 122 K (23% of the absolute temperature; +89 K with its sign) in 11 lowest reported temperatures of growth, most of all on the nitrides, against 79 K for guessing their median. In 11 temperatures of decomposition, many only bounds and none on Cu or Ni, it was off by 264 K (51%; +264 K), or 135 K (26%; +84 K) with graphite, against 66 K. Those figures count as 650 °C the 2 that didn't grow below that, and the 7 that didn't decompose (1 with graphite)."], "members": [{"member": "C49-TiSi₂(021)", "note": "None up to 923 K in rev-vdW-DF2, r²SCAN+rVV10, optB88-vdW and RPBE. Any metal from the precursor by itself grows at this compound face's rates, though it would soon cover the face, so such growth may be false. The precursor's carbon has no sink in the model's main runs, so any that stays shuts the face, and limits the growth by assumption. A lack of deposition by the precursor alone, or a window's upper end, is therefore no sign that it's stable. In the other limit, if its carbon can also become graphite with no barrier, which may be too easy, the precursor alone first goes on depositing at 400 °C in rev-vdW-DF2. Only bare C atoms and chains become graphite, so any other fragments can jam the face, and delay that by over 100 K. "}, {"member": "C54-TiSi₂(111)", "note": "None up to 923 K in rev-vdW-DF2, r²SCAN+rVV10, optB88-vdW and RPBE. The precursor's carbon has no sink in the model's main runs, so any that stays shuts the face, and limits the growth by assumption. A lack of deposition by the precursor alone, or a window's upper end, is therefore no sign that it's stable. In the other limit, if its carbon can also become graphite with no barrier, which may be too easy, the precursor alone first goes on depositing at 425 °C in rev-vdW-DF2. Only bare C atoms and chains become graphite, so any other fragments can jam the face, and delay that by over 100 K. Near or below the simulated amounts of C* and Si*, DFT's layers rebuild the face or react, so their saturation is unsure, and a real face may go on reacting."}, {"member": "C54-TiSi₂(131)", "note": "None up to 923 K in rev-vdW-DF2, optB88-vdW and RPBE. The cycles already deposit from 723 K in rev-vdW-DF2 (solid TiC), and only the favouring of that solid keeps this from counting. How much of it would form wasn't calculated. The precursor's carbon has no sink in the model's main runs, so any that stays shuts the face, and limits the growth by assumption. A lack of deposition by the precursor alone, or a window's upper end, is therefore no sign that it's stable. In the other limit, if its carbon can also become graphite with no barrier, which may be too easy, the precursor alone first goes on depositing at 325 °C in rev-vdW-DF2. Only bare C atoms and chains become graphite, so any other fragments can jam the face, and delay that by over 100 K. ", "r²SCAN+rVV10": 823.0}, {"member": "TiSi(210)", "note": "None up to 923 K in rev-vdW-DF2 and RPBE. The cycles already deposit from 673 K in rev-vdW-DF2 (solid TiC), 673 K in r²SCAN+rVV10 (solid TiC) and 598 K in optB88-vdW (solid TiC), and only the favouring of that solid keeps this from counting. How much of it would form wasn't calculated. At 400 to 425 °C in optB88-vdW the deposit's ratio of Si to Ti is over an eighth off 1, so some or all of it is another silicide or the metal, though it counts as TiSi. The precursor's carbon has no sink in the model's main runs, so any that stays shuts the face, and limits the growth by assumption. A lack of deposition by the precursor alone, or a window's upper end, is therefore no sign that it's stable. In the other limit, if its carbon can also become graphite with no barrier, which may be too easy, the precursor alone first goes on depositing at 425 °C in rev-vdW-DF2. Only bare C atoms and chains become graphite, so any other fragments can jam the face, and delay that by over 100 K. In rev-vdW-DF2 at 375 °C a dose converts or removes nearly all of the main solid in the one layer within reach, so with a deeper reach it might go on.", "r²SCAN+rVV10": 723.0, "optB88-vdW": 673.0}, {"member": "Ti₅Si₃(0001)", "note": "None up to 923 K in rev-vdW-DF2, r²SCAN+rVV10, optB88-vdW and RPBE. Any metal from the precursor by itself grows at this compound face's rates, though it would soon cover the face, so such growth may be false. The precursor's carbon has no sink in the model's main runs, so any that stays shuts the face, and limits the growth by assumption. A lack of deposition by the precursor alone, or a window's upper end, is therefore no sign that it's stable. In the other limit, if its carbon can also become graphite with no barrier, which may be too easy, the precursor alone still stops up to 650 °C in rev-vdW-DF2. Other residues, or fragments that don't reach bare C, can still shut the face, so that is no sign of stability either. In rev-vdW-DF2 and optB88-vdW the equations couldn't be integrated at some temperatures up to 400 °C, which count as giving no growth. In rev-vdW-DF2 at 350 °C a dose converts or removes nearly all of the main solid in the one layer within reach, so with a deeper reach it might go on."}]}, {"quantity": "the lowest temperature at which the precursor by itself goes on depositing its metal, or a carbide, nitride, oxide or phosphide of it, in K", "methods_and_checks": ["Our own mean-field simulations of thermal ALD on one face of the film, every 25 °C from 50 to 650 °C, with rate constants from plane-wave DFT: rev-vdW-DF2's structures and vibrations, and each functional's single points. Doses are 10 Pa of the precursor for 2 s and 100 Pa of each co-reactant for 10 s. optB88-vdW is close kin to rev-vdW-DF2, and RPBE has no dispersion, which can give a molecule a false barrier to landing. The model has only the film's own surface and buries free carbon only where a quantity says so, so it can miss the decomposition that ends a real window. It assumes that by-products never return, so that an uphill cycle can run, that a dose of Si or B limits itself, and that just one layer of a compound film can react in a cycle, and mixes freely. It also assumes that H and a co-reactant's own species don't crowd the precursor's, though in DFT's layers they do. Many windows rest on that, so a note gives rev-vdW-DF2's value with shared crowding where it differs. Each cycle has its own list of steps, whose choice can change a carbon-bearing precursor's growth hundreds of times, and decide whether there is any. A full layer can jam, since a step's products need their whole size in it, which can give a false lack of growth. Growth can be very sensitive to those sizes: making one residue 7% smaller cut one cycle's a hundredfold, and giving fragments that differ only in H their own sizes, in place of one, moved some onsets by over 200 K, in several functionals alike. Growth counts as the film's where it's near its composition, the precursor doesn't go on depositing with its residues, and no one foreign solid stays favoured, with over one atom a nm² of its foreign elements on the face, through all the doses (in unlimited growth, the precursor's) of the last cycle, or of most of the last ones where they swing. One usually is after some dose, so a real film may be impure. Growth doesn't count as self-limited where a longer dose of the precursor, or of a co-reactant with Al or Zn, was found to raise the deposit steeply, to several layers. All four functionals put every checked deposition from a halide, a carbonyl or RuO4 too far uphill, by about half of its enthalpy's mean size, so a lack of growth, or etching, may be false even where they agree. This model missed our pass mark against published processes (70% of each outcome right, and temperatures within 50 K, better than guessing their median and 75% in order). So did an earlier version, whose cases guided its changes. It ran at its own doses, on flat faces, and is fitted to no case, but wasn't built blind to any. Growth counted, self-limited or not, at any temperature that the paper tried, unless one foreign solid stayed favoured. The figures are rev-vdW-DF2's. Its new cases are too few for a pass. Of 6 processes that grew the metal, it grew it in 3, but all of those are just old cases with one more dose. In 6 that grew an oxide or a nitride, it grew no metal, but nothing else either. For 7 precursors, its temperatures of decomposition were a mean 219 K from the published ones (42% of the absolute temperature; +162 K with its sign), or 120 K (23%; +40 K) if their carbon can become graphite, against 85 K for guessing their median. Many of the published ones are only upper bounds, and one is disputed. On the old cases, which are no test of the changes, it grew the metal in 19 of the 24 that did (RPBE in 4, and rev-vdW-DF2 in 2 if every adsorbate crowds every other), and wrongly in 3 of the 11 that didn't. It was off by 78 K (16%; +58 K) in 18 lowest reported temperatures of growth, against 47 K for guessing, and by 267 K (50%; +255 K) in 8 of decomposition, or 126 K (24%; +37 K) with graphite, against 86 K. Temperatures outside 50 to 650 °C count as those ends, and without graphite 9 of the 15 precursors didn't decompose below 650 °C. Most of the processes that grew the metal burn the ligands of Ru, Rh or Ir, and none confirms the model's growth from a chloride, or of a silicide or an aluminide. The model also missed our pass mark on published processes for Co, Cu, Ni, Pt, W and four nitrides, with no silicide or aluminide among them. They were listed beforehand, but the model was then changed after runs on closely related cycles, and a few weren't calculated. In rev-vdW-DF2 it grew the metal in 13 of 15 that did (7 if every adsorbate crowds every other, and 4 in RPBE), though two of those were only a Cu precursor's own decomposition. The count stayed at 13 until more of nitrogen's steps were added, which made it 14, but that came after these results had been seen, so the gain is no test. It grew the metal in just 2 of 12 more that had been set aside as poorer tests. It grew a conducting nitride in 2 of 10 that did, and only from 450 °C. Of 28 that gave an oxide, another nitride or nothing, it wrongly grew the conductor in 11 (4 with that crowding), and nothing in 14. With O₂ or O₃ as the only co-reactant, all 12 processes of Co, Cu, Ni and W really gave oxides, but it gave the metal in 7. It was off by a mean 122 K (23% of the absolute temperature; +89 K with its sign) in 11 lowest reported temperatures of growth, most of all on the nitrides, against 79 K for guessing their median. In 11 temperatures of decomposition, many only bounds and none on Cu or Ni, it was off by 264 K (51%; +264 K), or 135 K (26%; +84 K) with graphite, against 66 K. Those figures count as 650 °C the 2 that didn't grow below that, and the 7 that didn't decompose (1 with graphite)."], "members": [{"member": "C49-TiSi₂(021)", "note": "No temperature can be given in r²SCAN+rVV10 and RPBE. With shared crowding, 823 K. Any metal from the precursor by itself grows at this compound face's rates, though it would soon cover the face, so such growth may be false. The precursor's carbon has no sink in the model's main runs, so any that stays shuts the face, and limits the growth by assumption. A lack of deposition by the precursor alone, or a window's upper end, is therefore no sign that it's stable. In the other limit, if its carbon can also become graphite with no barrier, which may be too easy, the precursor alone first goes on depositing at 400 °C in rev-vdW-DF2. Only bare C atoms and chains become graphite, so any other fragments can jam the face, and delay that by over 100 K.", "rev-vdW-DF2": 898.0, "optB88-vdW": 798.0}, {"member": "C54-TiSi₂(111)", "note": "No temperature can be given in rev-vdW-DF2, r²SCAN+rVV10, optB88-vdW and RPBE. The precursor's carbon has no sink in the model's main runs, so any that stays shuts the face, and limits the growth by assumption. A lack of deposition by the precursor alone, or a window's upper end, is therefore no sign that it's stable. In the other limit, if its carbon can also become graphite with no barrier, which may be too easy, the precursor alone first goes on depositing at 425 °C in rev-vdW-DF2. Only bare C atoms and chains become graphite, so any other fragments can jam the face, and delay that by over 100 K. Near or below the simulated amounts of C*, DFT's layers rebuild the face or react, so their saturation is unsure, and a real face may go on reacting."}, {"member": "C54-TiSi₂(131)", "note": "No temperature can be given in rev-vdW-DF2, r²SCAN+rVV10, optB88-vdW and RPBE. The precursor's carbon has no sink in the model's main runs, so any that stays shuts the face, and limits the growth by assumption. A lack of deposition by the precursor alone, or a window's upper end, is therefore no sign that it's stable. In the other limit, if its carbon can also become graphite with no barrier, which may be too easy, the precursor alone first goes on depositing at 325 °C in rev-vdW-DF2. Only bare C atoms and chains become graphite, so any other fragments can jam the face, and delay that by over 100 K."}, {"member": "TiSi(210)", "note": "No temperature can be given in rev-vdW-DF2, r²SCAN+rVV10, optB88-vdW and RPBE. The precursor's carbon has no sink in the model's main runs, so any that stays shuts the face, and limits the growth by assumption. A lack of deposition by the precursor alone, or a window's upper end, is therefore no sign that it's stable. In the other limit, if its carbon can also become graphite with no barrier, which may be too easy, the precursor alone first goes on depositing at 425 °C in rev-vdW-DF2. Only bare C atoms and chains become graphite, so any other fragments can jam the face, and delay that by over 100 K."}, {"member": "Ti₅Si₃(0001)", "note": "No temperature can be given in rev-vdW-DF2, r²SCAN+rVV10 and optB88-vdW. With shared crowding, 523 K. Any metal from the precursor by itself grows at this compound face's rates, though it would soon cover the face, so such growth may be false. The precursor's carbon has no sink in the model's main runs, so any that stays shuts the face, and limits the growth by assumption. A lack of deposition by the precursor alone, or a window's upper end, is therefore no sign that it's stable. In the other limit, if its carbon can also become graphite with no barrier, which may be too easy, the precursor alone still stops up to 650 °C in rev-vdW-DF2. Other residues, or fragments that don't reach bare C, can still shut the face, so that is no sign of stability either. In rev-vdW-DF2 and optB88-vdW the equations couldn't be integrated at some temperatures up to 400 °C, which count as giving no growth.", "RPBE": 398.0}]}, {"quantity": "the lowest temperature at which one dose of the precursor by itself leaves a C atom a nm² in broken ligands, in K", "methods_and_checks": ["Our own mean-field simulations of thermal ALD on one face of the film, every 25 °C from 50 to 650 °C, with rate constants from plane-wave DFT: rev-vdW-DF2's structures and vibrations, and each functional's single points. Doses are 10 Pa of the precursor for 2 s and 100 Pa of each co-reactant for 10 s. optB88-vdW is close kin to rev-vdW-DF2, and RPBE has no dispersion, which can give a molecule a false barrier to landing. The model has only the film's own surface and buries free carbon only where a quantity says so, so it can miss the decomposition that ends a real window. It assumes that by-products never return, so that an uphill cycle can run, that a dose of Si or B limits itself, and that just one layer of a compound film can react in a cycle, and mixes freely. It also assumes that H and a co-reactant's own species don't crowd the precursor's, though in DFT's layers they do. Many windows rest on that, so a note gives rev-vdW-DF2's value with shared crowding where it differs. Each cycle has its own list of steps, whose choice can change a carbon-bearing precursor's growth hundreds of times, and decide whether there is any. A full layer can jam, since a step's products need their whole size in it, which can give a false lack of growth. Growth can be very sensitive to those sizes: making one residue 7% smaller cut one cycle's a hundredfold, and giving fragments that differ only in H their own sizes, in place of one, moved some onsets by over 200 K, in several functionals alike. Growth counts as the film's where it's near its composition, the precursor doesn't go on depositing with its residues, and no one foreign solid stays favoured, with over one atom a nm² of its foreign elements on the face, through all the doses (in unlimited growth, the precursor's) of the last cycle, or of most of the last ones where they swing. One usually is after some dose, so a real film may be impure. Growth doesn't count as self-limited where a longer dose of the precursor, or of a co-reactant with Al or Zn, was found to raise the deposit steeply, to several layers. All four functionals put every checked deposition from a halide, a carbonyl or RuO4 too far uphill, by about half of its enthalpy's mean size, so a lack of growth, or etching, may be false even where they agree. This model missed our pass mark against published processes (70% of each outcome right, and temperatures within 50 K, better than guessing their median and 75% in order). So did an earlier version, whose cases guided its changes. It ran at its own doses, on flat faces, and is fitted to no case, but wasn't built blind to any. Growth counted, self-limited or not, at any temperature that the paper tried, unless one foreign solid stayed favoured. The figures are rev-vdW-DF2's. Its new cases are too few for a pass. Of 6 processes that grew the metal, it grew it in 3, but all of those are just old cases with one more dose. In 6 that grew an oxide or a nitride, it grew no metal, but nothing else either. For 7 precursors, its temperatures of decomposition were a mean 219 K from the published ones (42% of the absolute temperature; +162 K with its sign), or 120 K (23%; +40 K) if their carbon can become graphite, against 85 K for guessing their median. Many of the published ones are only upper bounds, and one is disputed. On the old cases, which are no test of the changes, it grew the metal in 19 of the 24 that did (RPBE in 4, and rev-vdW-DF2 in 2 if every adsorbate crowds every other), and wrongly in 3 of the 11 that didn't. It was off by 78 K (16%; +58 K) in 18 lowest reported temperatures of growth, against 47 K for guessing, and by 267 K (50%; +255 K) in 8 of decomposition, or 126 K (24%; +37 K) with graphite, against 86 K. Temperatures outside 50 to 650 °C count as those ends, and without graphite 9 of the 15 precursors didn't decompose below 650 °C. Most of the processes that grew the metal burn the ligands of Ru, Rh or Ir, and none confirms the model's growth from a chloride, or of a silicide or an aluminide. The model also missed our pass mark on published processes for Co, Cu, Ni, Pt, W and four nitrides, with no silicide or aluminide among them. They were listed beforehand, but the model was then changed after runs on closely related cycles, and a few weren't calculated. In rev-vdW-DF2 it grew the metal in 13 of 15 that did (7 if every adsorbate crowds every other, and 4 in RPBE), though two of those were only a Cu precursor's own decomposition. The count stayed at 13 until more of nitrogen's steps were added, which made it 14, but that came after these results had been seen, so the gain is no test. It grew the metal in just 2 of 12 more that had been set aside as poorer tests. It grew a conducting nitride in 2 of 10 that did, and only from 450 °C. Of 28 that gave an oxide, another nitride or nothing, it wrongly grew the conductor in 11 (4 with that crowding), and nothing in 14. With O₂ or O₃ as the only co-reactant, all 12 processes of Co, Cu, Ni and W really gave oxides, but it gave the metal in 7. It was off by a mean 122 K (23% of the absolute temperature; +89 K with its sign) in 11 lowest reported temperatures of growth, most of all on the nitrides, against 79 K for guessing their median. In 11 temperatures of decomposition, many only bounds and none on Cu or Ni, it was off by 264 K (51%; +264 K), or 135 K (26%; +84 K) with graphite, against 66 K. Those figures count as 650 °C the 2 that didn't grow below that, and the 7 that didn't decompose (1 with graphite)."], "members": [{"member": "C49-TiSi₂(021)", "note": "None up to 923 K in RPBE. With shared crowding, 648 K. Any metal from the precursor by itself grows at this compound face's rates, though it would soon cover the face, so such growth may be false. The precursor's carbon has no sink in the model's main runs, so any that stays shuts the face, and limits the growth by assumption. A lack of deposition by the precursor alone, or a window's upper end, is therefore no sign that it's stable. In the other limit, if its carbon can also become graphite with no barrier, which may be too easy, the precursor alone first goes on depositing at 400 °C in rev-vdW-DF2. Only bare C atoms and chains become graphite, so any other fragments can jam the face, and delay that by over 100 K.", "rev-vdW-DF2": 623.0, "r²SCAN+rVV10": 673.0, "optB88-vdW": 673.0}, {"member": "C54-TiSi₂(111)", "note": "None up to 923 K in RPBE. Perhaps lower in rev-vdW-DF2, r²SCAN+rVV10 and optB88-vdW. The precursor's carbon has no sink in the model's main runs, so any that stays shuts the face, and limits the growth by assumption. A lack of deposition by the precursor alone, or a window's upper end, is therefore no sign that it's stable. In the other limit, if its carbon can also become graphite with no barrier, which may be too easy, the precursor alone first goes on depositing at 425 °C in rev-vdW-DF2. Only bare C atoms and chains become graphite, so any other fragments can jam the face, and delay that by over 100 K. Near or below the simulated amounts of C*, DFT's layers rebuild the face or react, so their saturation is unsure, and a real face may go on reacting.", "rev-vdW-DF2": 323.0, "r²SCAN+rVV10": 323.0, "optB88-vdW": 323.0}, {"member": "C54-TiSi₂(131)", "note": "None up to 923 K in RPBE. Perhaps lower in rev-vdW-DF2, r²SCAN+rVV10 and optB88-vdW. The precursor's carbon has no sink in the model's main runs, so any that stays shuts the face, and limits the growth by assumption. A lack of deposition by the precursor alone, or a window's upper end, is therefore no sign that it's stable. In the other limit, if its carbon can also become graphite with no barrier, which may be too easy, the precursor alone first goes on depositing at 325 °C in rev-vdW-DF2. Only bare C atoms and chains become graphite, so any other fragments can jam the face, and delay that by over 100 K.", "rev-vdW-DF2": 323.0, "r²SCAN+rVV10": 323.0, "optB88-vdW": 323.0}, {"member": "TiSi(210)", "note": "None up to 923 K in RPBE. Perhaps lower in rev-vdW-DF2, r²SCAN+rVV10 and optB88-vdW. The precursor's carbon has no sink in the model's main runs, so any that stays shuts the face, and limits the growth by assumption. A lack of deposition by the precursor alone, or a window's upper end, is therefore no sign that it's stable. In the other limit, if its carbon can also become graphite with no barrier, which may be too easy, the precursor alone first goes on depositing at 425 °C in rev-vdW-DF2. Only bare C atoms and chains become graphite, so any other fragments can jam the face, and delay that by over 100 K.", "rev-vdW-DF2": 323.0, "r²SCAN+rVV10": 323.0, "optB88-vdW": 323.0}, {"member": "Ti₅Si₃(0001)", "note": "Perhaps lower in rev-vdW-DF2, r²SCAN+rVV10, optB88-vdW and RPBE. Any metal from the precursor by itself grows at this compound face's rates, though it would soon cover the face, so such growth may be false. The precursor's carbon has no sink in the model's main runs, so any that stays shuts the face, and limits the growth by assumption. A lack of deposition by the precursor alone, or a window's upper end, is therefore no sign that it's stable. In the other limit, if its carbon can also become graphite with no barrier, which may be too easy, the precursor alone still stops up to 650 °C in rev-vdW-DF2. Other residues, or fragments that don't reach bare C, can still shut the face, so that is no sign of stability either. In rev-vdW-DF2 and optB88-vdW the equations couldn't be integrated at some temperatures up to 400 °C, which count as giving no growth.", "rev-vdW-DF2": 323.0, "r²SCAN+rVV10": 323.0, "optB88-vdW": 323.0, "RPBE": 323.0}], "agreement": {"margin": 25.0, "all methods but RPBE": {"on_each_member's_sign": {"agree": 5, "disagree": 0}, "on_each_pair's_order": {"agree": 4, "disagree": 0, "too_close_to_tell": 6}}, "all methods": {"on_each_member's_sign": {"agree": 5, "disagree": 0}, "on_each_pair's_order": {"agree": 4, "disagree": 0, "too_close_to_tell": 6}}, "r²SCAN+rVV10 against rev-vdW-DF2": {"on_each_member's_sign": {"agree": 5, "disagree": 0}, "on_each_pair's_order": {"agree": 4, "disagree": 0, "too_close_to_tell": 6}, "mean_difference": 10.0, "mean_absolute_difference_as_percent_of_the_mean_size": 2.6, "mean_absolute_difference_in_changes_between_members_as_percent_of_their_mean_size": 16.7}, "optB88-vdW against rev-vdW-DF2": {"on_each_member's_sign": {"agree": 5, "disagree": 0}, "on_each_pair's_order": {"agree": 4, "disagree": 0, "too_close_to_tell": 6}, "mean_difference": 10.0, "mean_absolute_difference_as_percent_of_the_mean_size": 2.6, "mean_absolute_difference_in_changes_between_members_as_percent_of_their_mean_size": 16.7}}}, {"quantity": "the lowest temperature at which the precursor by itself goes on depositing if its carbon can also become graphite with no barrier, in K", "methods_and_checks": ["Our own mean-field simulations of thermal ALD on one face of the film, every 25 °C from 50 to 650 °C, with rate constants from plane-wave DFT: rev-vdW-DF2's structures and vibrations, and each functional's single points. Doses are 10 Pa of the precursor for 2 s and 100 Pa of each co-reactant for 10 s. optB88-vdW is close kin to rev-vdW-DF2, and RPBE has no dispersion, which can give a molecule a false barrier to landing. The model has only the film's own surface and buries free carbon only where a quantity says so, so it can miss the decomposition that ends a real window. It assumes that by-products never return, so that an uphill cycle can run, that a dose of Si or B limits itself, and that just one layer of a compound film can react in a cycle, and mixes freely. It also assumes that H and a co-reactant's own species don't crowd the precursor's, though in DFT's layers they do. Many windows rest on that, so a note gives rev-vdW-DF2's value with shared crowding where it differs. Each cycle has its own list of steps, whose choice can change a carbon-bearing precursor's growth hundreds of times, and decide whether there is any. A full layer can jam, since a step's products need their whole size in it, which can give a false lack of growth. Growth can be very sensitive to those sizes: making one residue 7% smaller cut one cycle's a hundredfold, and giving fragments that differ only in H their own sizes, in place of one, moved some onsets by over 200 K, in several functionals alike. Growth counts as the film's where it's near its composition, the precursor doesn't go on depositing with its residues, and no one foreign solid stays favoured, with over one atom a nm² of its foreign elements on the face, through all the doses (in unlimited growth, the precursor's) of the last cycle, or of most of the last ones where they swing. One usually is after some dose, so a real film may be impure. Growth doesn't count as self-limited where a longer dose of the precursor, or of a co-reactant with Al or Zn, was found to raise the deposit steeply, to several layers. All four functionals put every checked deposition from a halide, a carbonyl or RuO4 too far uphill, by about half of its enthalpy's mean size, so a lack of growth, or etching, may be false even where they agree. This model missed our pass mark against published processes (70% of each outcome right, and temperatures within 50 K, better than guessing their median and 75% in order). So did an earlier version, whose cases guided its changes. It ran at its own doses, on flat faces, and is fitted to no case, but wasn't built blind to any. Growth counted, self-limited or not, at any temperature that the paper tried, unless one foreign solid stayed favoured. The figures are rev-vdW-DF2's. Its new cases are too few for a pass. Of 6 processes that grew the metal, it grew it in 3, but all of those are just old cases with one more dose. In 6 that grew an oxide or a nitride, it grew no metal, but nothing else either. For 7 precursors, its temperatures of decomposition were a mean 219 K from the published ones (42% of the absolute temperature; +162 K with its sign), or 120 K (23%; +40 K) if their carbon can become graphite, against 85 K for guessing their median. Many of the published ones are only upper bounds, and one is disputed. On the old cases, which are no test of the changes, it grew the metal in 19 of the 24 that did (RPBE in 4, and rev-vdW-DF2 in 2 if every adsorbate crowds every other), and wrongly in 3 of the 11 that didn't. It was off by 78 K (16%; +58 K) in 18 lowest reported temperatures of growth, against 47 K for guessing, and by 267 K (50%; +255 K) in 8 of decomposition, or 126 K (24%; +37 K) with graphite, against 86 K. Temperatures outside 50 to 650 °C count as those ends, and without graphite 9 of the 15 precursors didn't decompose below 650 °C. Most of the processes that grew the metal burn the ligands of Ru, Rh or Ir, and none confirms the model's growth from a chloride, or of a silicide or an aluminide. The model also missed our pass mark on published processes for Co, Cu, Ni, Pt, W and four nitrides, with no silicide or aluminide among them. They were listed beforehand, but the model was then changed after runs on closely related cycles, and a few weren't calculated. In rev-vdW-DF2 it grew the metal in 13 of 15 that did (7 if every adsorbate crowds every other, and 4 in RPBE), though two of those were only a Cu precursor's own decomposition. The count stayed at 13 until more of nitrogen's steps were added, which made it 14, but that came after these results had been seen, so the gain is no test. It grew the metal in just 2 of 12 more that had been set aside as poorer tests. It grew a conducting nitride in 2 of 10 that did, and only from 450 °C. Of 28 that gave an oxide, another nitride or nothing, it wrongly grew the conductor in 11 (4 with that crowding), and nothing in 14. With O₂ or O₃ as the only co-reactant, all 12 processes of Co, Cu, Ni and W really gave oxides, but it gave the metal in 7. It was off by a mean 122 K (23% of the absolute temperature; +89 K with its sign) in 11 lowest reported temperatures of growth, most of all on the nitrides, against 79 K for guessing their median. In 11 temperatures of decomposition, many only bounds and none on Cu or Ni, it was off by 264 K (51%; +264 K), or 135 K (26%; +84 K) with graphite, against 66 K. Those figures count as 650 °C the 2 that didn't grow below that, and the 7 that didn't decompose (1 with graphite)."], "members": [{"member": "C49-TiSi₂(021)", "note": "No temperature can be given in RPBE. Any metal from the precursor by itself grows at this compound face's rates, though it would soon cover the face, so such growth may be false. The precursor's carbon has no sink in the model's main runs, so any that stays shuts the face, and limits the growth by assumption. A lack of deposition by the precursor alone, or a window's upper end, is therefore no sign that it's stable. In the other limit, if its carbon can also become graphite with no barrier, which may be too easy, the precursor alone first goes on depositing at 400 °C in rev-vdW-DF2. Only bare C atoms and chains become graphite, so any other fragments can jam the face, and delay that by over 100 K.", "rev-vdW-DF2": 673.0, "r²SCAN+rVV10": 698.0, "optB88-vdW": 648.0}, {"member": "C54-TiSi₂(111)", "note": "No temperature can be given in RPBE. The precursor's carbon has no sink in the model's main runs, so any that stays shuts the face, and limits the growth by assumption. A lack of deposition by the precursor alone, or a window's upper end, is therefore no sign that it's stable. In the other limit, if its carbon can also become graphite with no barrier, which may be too easy, the precursor alone first goes on depositing at 425 °C in rev-vdW-DF2. Only bare C atoms and chains become graphite, so any other fragments can jam the face, and delay that by over 100 K. Near or below the simulated amounts of C*, DFT's layers rebuild the face or react, so their saturation is unsure, and a real face may go on reacting.", "rev-vdW-DF2": 698.0, "r²SCAN+rVV10": 748.0, "optB88-vdW": 723.0}, {"member": "C54-TiSi₂(131)", "note": "No temperature can be given in RPBE. With shared crowding, 623 K. The precursor's carbon has no sink in the model's main runs, so any that stays shuts the face, and limits the growth by assumption. A lack of deposition by the precursor alone, or a window's upper end, is therefore no sign that it's stable. In the other limit, if its carbon can also become graphite with no barrier, which may be too easy, the precursor alone first goes on depositing at 325 °C in rev-vdW-DF2. Only bare C atoms and chains become graphite, so any other fragments can jam the face, and delay that by over 100 K.", "rev-vdW-DF2": 598.0, "r²SCAN+rVV10": 623.0, "optB88-vdW": 598.0}, {"member": "TiSi(210)", "note": "No temperature can be given in RPBE. The precursor's carbon has no sink in the model's main runs, so any that stays shuts the face, and limits the growth by assumption. A lack of deposition by the precursor alone, or a window's upper end, is therefore no sign that it's stable. In the other limit, if its carbon can also become graphite with no barrier, which may be too easy, the precursor alone first goes on depositing at 425 °C in rev-vdW-DF2. Only bare C atoms and chains become graphite, so any other fragments can jam the face, and delay that by over 100 K.", "rev-vdW-DF2": 698.0, "r²SCAN+rVV10": 698.0, "optB88-vdW": 648.0}, {"member": "Ti₅Si₃(0001)", "note": "No temperature can be given in rev-vdW-DF2, r²SCAN+rVV10 and optB88-vdW. With shared crowding, 523 K. Any metal from the precursor by itself grows at this compound face's rates, though it would soon cover the face, so such growth may be false. The precursor's carbon has no sink in the model's main runs, so any that stays shuts the face, and limits the growth by assumption. A lack of deposition by the precursor alone, or a window's upper end, is therefore no sign that it's stable. In the other limit, if its carbon can also become graphite with no barrier, which may be too easy, the precursor alone still stops up to 650 °C in rev-vdW-DF2. Other residues, or fragments that don't reach bare C, can still shut the face, so that is no sign of stability either. In rev-vdW-DF2 and optB88-vdW the equations couldn't be integrated at some temperatures up to 400 °C, which count as giving no growth.", "RPBE": 398.0}], "agreement": {"margin": 25.0, "all methods but RPBE": {"on_each_member's_sign": {"agree": 4, "disagree": 0}, "on_each_pair's_order": {"agree": 3, "disagree": 0, "too_close_to_tell": 3}}, "all methods": {"on_each_member's_sign": {"agree": 4, "disagree": 0}, "on_each_pair's_order": {"agree": 3, "disagree": 0, "too_close_to_tell": 3}}, "r²SCAN+rVV10 against rev-vdW-DF2": {"on_each_member's_sign": {"agree": 4, "disagree": 0}, "on_each_pair's_order": {"agree": 3, "disagree": 0, "too_close_to_tell": 3}, "mean_difference": 25.0, "mean_absolute_difference_as_percent_of_the_mean_size": 3.7, "mean_absolute_difference_in_changes_between_members_as_percent_of_their_mean_size": 46.2}, "optB88-vdW against rev-vdW-DF2": {"on_each_member's_sign": {"agree": 4, "disagree": 0}, "on_each_pair's_order": {"agree": 3, "disagree": 0, "too_close_to_tell": 3}, "mean_difference": -12.5, "mean_absolute_difference_as_percent_of_the_mean_size": 3.7, "mean_absolute_difference_in_changes_between_members_as_percent_of_their_mean_size": 76.9}}}, {"quantity": "the width of the film's window of self-limited growth up to 400 °C, in K (25 for each temperature in it)", "methods_and_checks": ["Our own mean-field simulations of thermal ALD on one face of the film, every 25 °C from 50 to 650 °C, with rate constants from plane-wave DFT: rev-vdW-DF2's structures and vibrations, and each functional's single points. Doses are 10 Pa of the precursor for 2 s and 100 Pa of each co-reactant for 10 s. optB88-vdW is close kin to rev-vdW-DF2, and RPBE has no dispersion, which can give a molecule a false barrier to landing. The model has only the film's own surface and buries free carbon only where a quantity says so, so it can miss the decomposition that ends a real window. It assumes that by-products never return, so that an uphill cycle can run, that a dose of Si or B limits itself, and that just one layer of a compound film can react in a cycle, and mixes freely. It also assumes that H and a co-reactant's own species don't crowd the precursor's, though in DFT's layers they do. Many windows rest on that, so a note gives rev-vdW-DF2's value with shared crowding where it differs. Each cycle has its own list of steps, whose choice can change a carbon-bearing precursor's growth hundreds of times, and decide whether there is any. A full layer can jam, since a step's products need their whole size in it, which can give a false lack of growth. Growth can be very sensitive to those sizes: making one residue 7% smaller cut one cycle's a hundredfold, and giving fragments that differ only in H their own sizes, in place of one, moved some onsets by over 200 K, in several functionals alike. Growth counts as the film's where it's near its composition, the precursor doesn't go on depositing with its residues, and no one foreign solid stays favoured, with over one atom a nm² of its foreign elements on the face, through all the doses (in unlimited growth, the precursor's) of the last cycle, or of most of the last ones where they swing. One usually is after some dose, so a real film may be impure. Growth doesn't count as self-limited where a longer dose of the precursor, or of a co-reactant with Al or Zn, was found to raise the deposit steeply, to several layers. All four functionals put every checked deposition from a halide, a carbonyl or RuO4 too far uphill, by about half of its enthalpy's mean size, so a lack of growth, or etching, may be false even where they agree. This model missed our pass mark against published processes (70% of each outcome right, and temperatures within 50 K, better than guessing their median and 75% in order). So did an earlier version, whose cases guided its changes. It ran at its own doses, on flat faces, and is fitted to no case, but wasn't built blind to any. Growth counted, self-limited or not, at any temperature that the paper tried, unless one foreign solid stayed favoured. The figures are rev-vdW-DF2's. Its new cases are too few for a pass. Of 6 processes that grew the metal, it grew it in 3, but all of those are just old cases with one more dose. In 6 that grew an oxide or a nitride, it grew no metal, but nothing else either. For 7 precursors, its temperatures of decomposition were a mean 219 K from the published ones (42% of the absolute temperature; +162 K with its sign), or 120 K (23%; +40 K) if their carbon can become graphite, against 85 K for guessing their median. Many of the published ones are only upper bounds, and one is disputed. On the old cases, which are no test of the changes, it grew the metal in 19 of the 24 that did (RPBE in 4, and rev-vdW-DF2 in 2 if every adsorbate crowds every other), and wrongly in 3 of the 11 that didn't. It was off by 78 K (16%; +58 K) in 18 lowest reported temperatures of growth, against 47 K for guessing, and by 267 K (50%; +255 K) in 8 of decomposition, or 126 K (24%; +37 K) with graphite, against 86 K. Temperatures outside 50 to 650 °C count as those ends, and without graphite 9 of the 15 precursors didn't decompose below 650 °C. Most of the processes that grew the metal burn the ligands of Ru, Rh or Ir, and none confirms the model's growth from a chloride, or of a silicide or an aluminide. The model also missed our pass mark on published processes for Co, Cu, Ni, Pt, W and four nitrides, with no silicide or aluminide among them. They were listed beforehand, but the model was then changed after runs on closely related cycles, and a few weren't calculated. In rev-vdW-DF2 it grew the metal in 13 of 15 that did (7 if every adsorbate crowds every other, and 4 in RPBE), though two of those were only a Cu precursor's own decomposition. The count stayed at 13 until more of nitrogen's steps were added, which made it 14, but that came after these results had been seen, so the gain is no test. It grew the metal in just 2 of 12 more that had been set aside as poorer tests. It grew a conducting nitride in 2 of 10 that did, and only from 450 °C. Of 28 that gave an oxide, another nitride or nothing, it wrongly grew the conductor in 11 (4 with that crowding), and nothing in 14. With O₂ or O₃ as the only co-reactant, all 12 processes of Co, Cu, Ni and W really gave oxides, but it gave the metal in 7. It was off by a mean 122 K (23% of the absolute temperature; +89 K with its sign) in 11 lowest reported temperatures of growth, most of all on the nitrides, against 79 K for guessing their median. In 11 temperatures of decomposition, many only bounds and none on Cu or Ni, it was off by 264 K (51%; +264 K), or 135 K (26%; +84 K) with graphite, against 66 K. Those figures count as 650 °C the 2 that didn't grow below that, and the 7 that didn't decompose (1 with graphite)."], "members": [{"member": "C49-TiSi₂(021)", "note": "Any metal from the precursor by itself grows at this compound face's rates, though it would soon cover the face, so such growth may be false. The precursor's carbon has no sink in the model's main runs, so any that stays shuts the face, and limits the growth by assumption. A lack of deposition by the precursor alone, or a window's upper end, is therefore no sign that it's stable. In the other limit, if its carbon can also become graphite with no barrier, which may be too easy, the precursor alone first goes on depositing at 400 °C in rev-vdW-DF2. Only bare C atoms and chains become graphite, so any other fragments can jam the face, and delay that by over 100 K. ", "rev-vdW-DF2": 0.0, "r²SCAN+rVV10": 0.0, "optB88-vdW": 0.0, "RPBE": 0.0}, {"member": "C54-TiSi₂(111)", "note": "The precursor's carbon has no sink in the model's main runs, so any that stays shuts the face, and limits the growth by assumption. A lack of deposition by the precursor alone, or a window's upper end, is therefore no sign that it's stable. In the other limit, if its carbon can also become graphite with no barrier, which may be too easy, the precursor alone first goes on depositing at 425 °C in rev-vdW-DF2. Only bare C atoms and chains become graphite, so any other fragments can jam the face, and delay that by over 100 K. Near or below the simulated amounts of C* and Si*, DFT's layers rebuild the face or react, so their saturation is unsure, and a real face may go on reacting.", "rev-vdW-DF2": 0.0, "r²SCAN+rVV10": 0.0, "optB88-vdW": 0.0, "RPBE": 0.0}, {"member": "C54-TiSi₂(131)", "note": "The precursor's carbon has no sink in the model's main runs, so any that stays shuts the face, and limits the growth by assumption. A lack of deposition by the precursor alone, or a window's upper end, is therefore no sign that it's stable. In the other limit, if its carbon can also become graphite with no barrier, which may be too easy, the precursor alone first goes on depositing at 325 °C in rev-vdW-DF2. Only bare C atoms and chains become graphite, so any other fragments can jam the face, and delay that by over 100 K. ", "rev-vdW-DF2": 0.0, "r²SCAN+rVV10": 0.0, "optB88-vdW": 0.0, "RPBE": 0.0}, {"member": "TiSi(210)", "note": "At 400 to 425 °C in optB88-vdW the deposit's ratio of Si to Ti is over an eighth off 1, so some or all of it is another silicide or the metal, though it counts as TiSi. The precursor's carbon has no sink in the model's main runs, so any that stays shuts the face, and limits the growth by assumption. A lack of deposition by the precursor alone, or a window's upper end, is therefore no sign that it's stable. In the other limit, if its carbon can also become graphite with no barrier, which may be too easy, the precursor alone first goes on depositing at 425 °C in rev-vdW-DF2. Only bare C atoms and chains become graphite, so any other fragments can jam the face, and delay that by over 100 K. In rev-vdW-DF2 at 375 °C a dose converts or removes nearly all of the main solid in the one layer within reach, so with a deeper reach it might go on.", "rev-vdW-DF2": 0.0, "r²SCAN+rVV10": 0.0, "optB88-vdW": 25.0, "RPBE": 0.0}, {"member": "Ti₅Si₃(0001)", "note": "Any metal from the precursor by itself grows at this compound face's rates, though it would soon cover the face, so such growth may be false. The precursor's carbon has no sink in the model's main runs, so any that stays shuts the face, and limits the growth by assumption. A lack of deposition by the precursor alone, or a window's upper end, is therefore no sign that it's stable. In the other limit, if its carbon can also become graphite with no barrier, which may be too easy, the precursor alone still stops up to 650 °C in rev-vdW-DF2. Other residues, or fragments that don't reach bare C, can still shut the face, so that is no sign of stability either. In rev-vdW-DF2 and optB88-vdW the equations couldn't be integrated at some temperatures up to 400 °C, which count as giving no growth. In rev-vdW-DF2 at 350 °C a dose converts or removes nearly all of the main solid in the one layer within reach, so with a deeper reach it might go on.", "rev-vdW-DF2": 0.0, "r²SCAN+rVV10": 0.0, "optB88-vdW": 0.0, "RPBE": 0.0}], "agreement": {"margin": 25.0, "all methods but RPBE": {"on_each_member's_sign": {"agree": 0, "disagree": 0, "too_close_to_tell": 5}, "on_each_pair's_order": {"agree": 0, "disagree": 0, "too_close_to_tell": 10}}, "all methods": {"on_each_member's_sign": {"agree": 0, "disagree": 0, "too_close_to_tell": 5}, "on_each_pair's_order": {"agree": 0, "disagree": 0, "too_close_to_tell": 10}}, "r²SCAN+rVV10 against rev-vdW-DF2": {"on_each_member's_sign": {"agree": 0, "disagree": 0, "too_close_to_tell": 5}, "on_each_pair's_order": {"agree": 0, "disagree": 0, "too_close_to_tell": 10}, "mean_difference": 0.0, "mean_absolute_difference_as_percent_of_the_mean_size": null, "mean_absolute_difference_in_changes_between_members_as_percent_of_their_mean_size": null}, "optB88-vdW against rev-vdW-DF2": {"on_each_member's_sign": {"agree": 0, "disagree": 0, "too_close_to_tell": 5}, "on_each_pair's_order": {"agree": 0, "disagree": 0, "too_close_to_tell": 10}, "mean_difference": 5.0, "mean_absolute_difference_as_percent_of_the_mean_size": null, "mean_absolute_difference_in_changes_between_members_as_percent_of_their_mean_size": null}, "RPBE against rev-vdW-DF2": {"on_each_member's_sign": {"agree": 0, "disagree": 0, "too_close_to_tell": 5}, "on_each_pair's_order": {"agree": 0, "disagree": 0, "too_close_to_tell": 10}, "mean_difference": 0.0, "mean_absolute_difference_as_percent_of_the_mean_size": null, "mean_absolute_difference_in_changes_between_members_as_percent_of_their_mean_size": null}}}]}